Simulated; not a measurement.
{"series": "On chlorinated monoclinic HfO₂(-111), with 9.2 Cl per nm², one Hf atom takes one PF₃ after another", "what_changes": "their number", "about": "These values are gathered from the members' own records, and the series may have further members that aren't given here. A pair of members is compared in the methods that have both. The methods disagree on it if two put it in opposite orders, each by more than any stated margin, and it's otherwise too close to tell if one is within that margin. Signs are counted likewise. A percentage is null where the mean size is within the margin. Agreement between methods doesn't show that they're right.", "quantities": [{"quantity": "the energy of the whole removal from this site, in eV", "methods_and_checks": ["A model of a step in thermal atomic layer etching. Materials and reagents are varied systematically, so this pair needn't be a known or workable etch. Each value is the energy of its equation's right side less the left, so a large positive one is a very unfavourable step. What isn't in square brackets is a gas. Each gas is the one written molecule, though some would condense or form dimers, as those of Al and Ga do strongly. Plane-wave PAW DFT, with no zero-point terms. Learned potentials proposed the structures, r²SCAN+rVV10 converged them, and any other method is a single point on those. RPBE has no dispersion term, so can put a state that dispersion binds, as it does a large adsorbed molecule, far too high. This sort of step hasn't been checked against measurements on surfaces. With two or more ligands on the atom, one search alone can miss a far lower form. "], "members": [{"member": "1", "note": "[surface] + PF₃ → [vacancy] + HfCl₄(PF₃). It starts from a rebuilt surface, 0.76 eV below the prepared one in r²SCAN+rVV10, in which the Hf atom has already come out onto the surface, 3.2 Å from its site, and has 5 Cl and 1 O as neighbours. Some O and Cl have also changed sites. Around the vacancy, 1 of the surface's own O has changed site. That state's energy includes this, on which the methods can differ much. Its own record lists a doubt.", "r²SCAN+rVV10": 1.94, "HSE06-D3(BJ)": 2.23, "rev-vdW-DF2": 1.67, "ωB97M-V": 2.3}, {"member": "2", "note": "[surface] + 2 PF₃ → [vacancy] + HfCl₄(PF₃)₂. It starts from a rebuilt surface, 0.76 eV below the prepared one in r²SCAN+rVV10, in which the Hf atom has already come out onto the surface, 3.2 Å from its site, and has 5 Cl and 1 O as neighbours. Some O and Cl have also changed sites. Around the vacancy, 1 of the surface's own O has changed site. That state's energy includes this, on which the methods can differ much. Its own record lists a doubt.", "r²SCAN+rVV10": 1.62, "HSE06-D3(BJ)": 1.97, "rev-vdW-DF2": 1.53, "ωB97M-V": 2.11}]}]}